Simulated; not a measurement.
{"material": "Pm-3m RuAl(110) on Pnma MoO₃(100)", "family": "metals on semiconductors and insulators", "design": {"substrate": "MoO3", "film": "RuAl", "fit": 1}, "method": "One abrupt interface between two stoichiometric slabs in vacuum, at 0 K, with the film strained to the substrate. Indices are on the axes of each space group's standard setting. Each crystal was relaxed beforehand in r²SCAN+rVV10 in VASP. The learned potential PET-MAD ranked its faces and endings, and with D3 chose the arrangement, and but for magnetic metals and some other magnets set the film's thinning and inner displacements and each slab's far face, which DFT holds as they are. r²SCAN+rVV10 in our DFT code (PAW, 480 eV, dipole correction) relaxed up to 6 Å on each side of the interface, and the same atoms of each slab alone, for up to three pairs of endings. The values are those of the pair with the highest work of separation less the cost of its two cuts, which is the potential's less what the bare slabs gain in DFT. Band edges are those of the unstrained bulk crystals in HSE06, plus any spin–orbit shift from r²SCAN in VASP, lined up by the atoms' potentials in each slab's middle, and followed to the interface along any field there.", "check_against_measurements": {"summary": "The barriers were compared with published measurements on 249 pairs, whatever face was measured and with a pair's two barriers related by its measured gap, and were 0.45 eV off for electrons and 0.53 for holes (root mean square), with the largest misses on wide gaps. Their differences between two substrates under one metal beat predicting none, though for electrons only narrowly without the gaps of over 5 eV, but those between two metals on one substrate didn't: they were 0.44 eV off against 0.38, though 70% of those measured at 0.2 eV or more had the right sign. The works were compared with those of 62 pairs, mostly from liquid drops on ceramics or glass and then raised by 28% (the median by which the solid metals' calculated surface energies exceed their liquids' measured surface tensions), and were 0.76 J/m² too high on average, most of all on nitrides, SiC and diamond, and their differences were worse than predicting none (1.04 against 0.54 J/m²). The dipole is unchecked. Where two metals' barriers were calculated to differ by 0.65 eV or more, the measured difference was typically a third of that, so a ranking of metals is the calculation's, and may not hold in real contacts. The 25 electron barriers that were calculated at 0.6 eV or less, with 1.5 eV or more for holes, were 0.5 eV too low on average. About a fifth of the library was added after this comparison: most of its magnets, ordered alloys and semimetals, every crystal of over 24 atoms, and those with Pr, Nd or a noble gas. Eleven electron barriers with those metals, seven of them Cr's, were then 0.77 eV off, or 0.43 without Cr on BN, which was 2.2 eV too low. Three more were stopped unfinished.", "properties": {"electron barrier": {"bar": "missed, with an error in a change of substrate of 0.63 eV, against a bar of 0.40 and 1.31 for predicting no change", "least_change_taken_as_resolved": "0.65 eV"}, "hole barrier": {"bar": "missed, with an error in a change of substrate of 0.80 eV, against a bar of 0.40 and 1.71 for predicting no change", "least_change_taken_as_resolved": "0.8 eV"}}, "failed": {"a barrier's change between two metals on one substrate": "an error of 0.44 eV, against a bar of 0.40 and 0.38 for predicting no change", "work of separation": "an error in a change of 1.04 J/m², against a bar of 0.45 and 0.54 for predicting no change"}}, "known_limit": "Against measurements of liquid metals on crystals with a gap, this method's works of separation did worse than predicting no change. They are those of ideal, clean faces, and can be many times the measured ones, above all on diamond, SiC and nitrides.", "warnings": ["Nothing tests how far the two crystals would react in time, or whether this interface could be grown. Other faces, endings or oxygen contents can give very different values."], "caution": "Some of these results are doubtful; see the notes after them.", "substrate": {"formula": "MoO3", "space_group": "Pnma", "lattice_lengths_A": [13.616, 3.687, 3.901], "face": "(100)", "cells_in_the_ending": 1, "outer_planes_before_relaxing": "O, MoO at 1.8 Å, O at 2.2 Å", "on_the_relaxed_bare_face": "each element's outermost atom lies at a depth of 0.0 Å for O and 1.7 Å for Mo", "hse06_gap_eV": 3.2, "r2scan_rvv10_gap_without_spin_orbit_coupling_eV": 2.25, "spin_orbit_coupling_included": true, "bare_ionisation_energy_eV": 9.57, "bare_electron_affinity_eV": 6.37}, "film": {"formula": "RuAl", "space_group": "Pm-3m", "lattice_lengths_A": [2.979, 2.979, 2.979], "face": "(110)", "cells_in_the_ending": 1, "outer_planes_before_relaxing": "RuAl, RuAl at 2.1 Å", "on_the_relaxed_bare_face": "each element's outermost atom lies at a depth of 0.0 Å for Al and 0.1 Å for Ru", "note": "The lattice lengths are the unstrained crystal's, and the bare levels the strained film's.", "bare_work_function_eV": 4.83}, "fit": "6 cells of RuAl(110) on 5 of MoO₃(100), with [1-10] along [02-1], in 71.9 Å² and 192 atoms; the film is strained by +0.3% and −4.8% in the plane and +1.9% along its normal", "values": {"electron_barrier_eV": 0.2, "hole_barrier_eV": 3.0, "work_of_separation_J_per_m2": 1.39, "shortest_distance_across_A": 1.81, "interface_dipole_eV": -1.75}, "standard_errors": {"electron_barrier_eV": 0.2, "hole_barrier_eV": 0.2, "interface_dipole_eV": 0.2}, "definitions": {"electron_barrier_eV": "The substrate's conduction edge less the Fermi level.", "hole_barrier_eV": "The Fermi level less the substrate's valence edge.", "work_of_separation_J_per_m2": "The energy to part the interface into two relaxed slabs, with the film still strained.", "shortest_distance_across_A": "The shortest distance between an atom of the substrate and one of the film.", "interface_dipole_eV": "How far joining raises the film's levels against the substrate's, from where a common vacuum level puts them.", "standard_errors": "Rough allowances for tied endings, a field in a slab, charge in r²SCAN's bands or a semimetal's gap on the k-mesh. They aren't statistical, and leave out the method's own error."}, "search": ["the learned potential PET-MAD, with D3's dispersion, relaxed 32 placings, and has a work of separation of 1.55 J/m² for this one", "MoO₃ ends, before relaxing and in one cell of its face, in O, MoO at 1.8 Å, O at 2.2 Å", "RuAl ends, before relaxing and in one cell of its face, in RuAl, RuAl at 2.1 Å"], "other_endings": [], "bonding": "shortest distance across 1.81 Å (Al–O, the film's atom first); contacts within 1.17 times their covalent radii and 0.7 Å of both atoms' shortest: Al–O 7.0 per nm² at 1.81–1.94 Å, Ru–O 12.5 per nm² at 1.94–2.43 Å", "structure": {"cell_A": [[-7.374, 3.901, 0.0], [-3.687, -7.803, 0.0], [0.0, 0.0, 46.08]], "symbols": "O Mo O O O O Mo O O Mo O O O O Mo O O Mo O O O O Mo O O Mo O O O O Mo O O Mo O O O O Mo O O Mo O O O O Mo O O Mo O O O O Mo O O Mo O O O O Mo O O Mo O O O O Mo O O Mo O O O O Mo O O Mo O O O O Mo O O Mo O O O O Mo O O Mo O O O O Mo O O Mo O O O O Mo O O Mo O O O O Mo O Ru Al Ru Al Ru Al Ru Al Ru Al Ru Al Ru Al Ru Al Ru Al Ru Al Ru Al Ru Al Ru Al Ru Al Ru Al Ru Al Ru Al Ru Al Ru Al Ru Al Ru Al Ru Al Ru Al Ru Al Ru Al Ru Al Ru Al Ru Al Ru Al Ru Al Ru Al Ru Al Ru Al Ru Al Ru Al Ru Al", "substrate_atoms": 120, "positions_from_the_learned_potential_A": [[-6.45, -3.79, 7.01], [-6.45, -3.62, 8.66], [-6.46, -1.89, 8.88], [-4.61, -3.92, 9.2], [-6.46, 0.0, 11.04], [-4.61, -2.02, 11.34], [-4.61, -0.29, 11.57], [-4.61, -0.13, 13.23], [-6.45, -2.08, 13.83], [-6.45, -2.25, 15.49], [-6.45, -0.08, 15.72], [-4.61, -1.95, 16.02], [-6.45, -1.95, 17.84], [-4.61, -3.82, 18.15], [-4.61, -1.65, 18.37], [-4.61, -1.82, 20.04], [-6.45, -3.77, 20.64], [-6.44, -3.61, 22.28], [-6.44, -1.86, 22.52], [-4.59, -3.9, 23.02], [-6.4, 0.02, 24.55], [-4.61, -2.1, 25.08], [-4.6, -0.34, 24.94], [-4.48, 0.02, 26.62], [-6.45, 0.11, 7.01], [-6.45, 0.28, 8.66], [-6.46, 2.02, 8.88], [-4.61, -0.02, 9.2], [-10.14, -3.9, 11.04], [-4.61, 1.88, 11.34], [-8.3, -4.19, 11.57], [-8.3, -4.04, 13.23], [-6.45, 1.82, 13.83], [-6.45, 1.65, 15.49], [-10.14, -3.98, 15.72], [-4.61, 1.95, 16.02], [-6.45, 1.95, 17.84], [-4.61, 0.08, 18.15], [-4.61, 2.25, 18.37], [-4.61, 2.08, 20.04], [-6.45, 0.13, 20.64], [-6.48, 0.3, 22.3], [-6.47, 2.06, 22.52], [-4.61, 0.02, 22.81], [-10.16, -3.76, 24.73], [-4.67, 1.94, 24.94], [-8.32, -4.16, 25.1], [-8.45, -4.11, 27.08], [-2.77, -3.79, 7.01], [-2.77, -3.62, 8.66], [-2.77, -1.89, 8.88], [-8.3, -0.02, 9.2], [-2.77, 0.0, 11.04], [-8.3, 1.88, 11.34], [-0.92, -0.29, 11.57], [-0.92, -0.13, 13.23], [-2.77, -2.08, 13.83], [-2.77, -2.25, 15.49], [-2.77, -0.08, 15.72], [-8.3, 1.95, 16.02], [-2.77, -1.95, 17.84], [-8.3, 0.08, 18.15], [-0.92, -1.65, 18.37], [-0.92, -1.82, 20.04], [-2.77, -3.77, 20.64], [-2.77, -3.64, 22.29], [-2.77, -1.89, 22.54], [-8.36, 0.01, 23.04], [-2.76, 0.02, 24.55], [-8.3, 1.93, 25.05], [-0.92, -0.19, 25.05], [-0.78, -0.12, 26.99], [-2.77, 0.11, 7.01], [-2.77, 0.28, 8.66], [-6.46, -5.79, 8.88], [-0.93, -0.02, 9.2], [-6.46, -3.9, 11.04], [-4.61, -5.92, 11.34], [-4.61, -4.19, 11.57], [-4.61, -4.04, 13.23], [-6.45, -5.99, 13.83], [-6.45, -6.15, 15.49], [-6.45, -3.98, 15.72], [-4.61, -5.85, 16.02], [-6.45, -5.85, 17.84], [-0.92, 0.08, 18.15], [-4.61, -5.55, 18.37], [-4.61, -5.72, 20.04], [-2.77, 0.13, 20.64], [-2.75, 0.3, 22.28], [-6.44, -5.75, 22.53], [-0.9, 0.02, 22.91], [-6.51, -3.89, 24.96], [-4.67, -5.94, 25.11], [-4.63, -4.16, 25.16], [-5.0, -4.15, 27.11], [-10.14, -3.79, 7.01], [-10.14, -3.62, 8.66], [-2.77, -5.79, 8.88], [-8.3, -3.92, 9.2], [-2.77, -3.9, 11.04], [-8.3, -2.02, 11.34], [-8.3, -0.29, 11.57], [-8.3, -0.13, 13.23], [-10.14, -2.08, 13.83], [-10.14, -2.25, 15.49], [-2.77, -3.98, 15.72], [-8.3, -1.95, 16.02], [-2.77, -5.85, 17.84], [-8.3, -3.82, 18.15], [-8.3, -1.65, 18.37], [-8.3, -1.82, 20.04], [-10.14, -3.77, 20.64], [-10.13, -3.61, 22.29], [-2.76, -5.75, 22.55], [-8.27, -3.84, 22.98], [-2.77, -3.97, 25.27], [-8.21, -1.93, 25.31], [-8.26, -0.16, 25.19], [-7.63, 0.26, 27.01], [-8.46, -4.11, 39.07], [-3.55, 1.42, 39.06], [-6.62, -5.09, 36.94], [-5.39, 2.39, 36.96], [-8.46, -4.11, 34.83], [-3.55, 1.42, 34.81], [-6.62, -5.08, 32.68], [-5.39, 2.39, 32.68], [-8.46, -4.1, 30.54], [-3.54, 1.45, 30.58], [-6.57, -5.02, 28.4], [-5.34, 2.38, 28.47], [-4.77, -6.06, 39.07], [-7.23, 3.37, 39.06], [-10.3, -3.14, 36.94], [-1.7, 0.44, 36.96], [-4.78, -6.06, 34.83], [-7.23, 3.37, 34.81], [-10.3, -3.14, 32.67], [-1.7, 0.45, 32.69], [-4.77, -6.07, 30.53], [-7.23, 3.35, 30.52], [-10.32, -3.23, 28.4], [-1.77, 0.48, 28.46], [-6.0, 1.09, 39.07], [-4.77, -1.18, 39.06], [-4.16, 0.12, 36.94], [-6.62, -0.21, 36.96], [-6.0, 1.09, 34.83], [-4.78, -1.19, 34.81], [-4.16, 0.12, 32.7], [-6.62, -0.21, 32.69], [-6.01, 1.08, 30.56], [-4.78, -1.2, 30.59], [-4.16, 0.12, 28.49], [-6.56, -0.28, 28.45], [-2.31, -0.86, 39.07], [-8.46, 0.77, 39.06], [-7.85, 2.07, 36.94], [-2.93, -2.16, 36.96], [-2.32, -0.86, 34.83], [-8.46, 0.77, 34.81], [-7.85, 2.07, 32.68], [-2.93, -2.16, 32.69], [-2.31, -0.84, 30.58], [-8.46, 0.78, 30.54], [-7.85, 2.04, 28.3], [-2.95, -2.13, 28.57], [-7.23, -1.51, 39.07], [-6.0, -3.78, 39.06], [-5.39, -2.49, 36.94], [-7.85, -2.81, 36.96], [-7.23, -1.51, 34.83], [-6.01, -3.79, 34.81], [-5.39, -2.49, 32.68], [-7.85, -2.81, 32.69], [-7.23, -1.51, 30.55], [-6.0, -3.79, 30.54], [-5.41, -2.53, 28.42], [-7.9, -2.78, 28.42], [-3.54, -3.46, 39.07], [-9.69, -1.83, 39.06], [-9.08, -0.53, 36.94], [-4.16, -4.76, 36.96], [-3.55, -3.46, 34.83], [-9.69, -1.84, 34.81], [-9.08, -0.53, 32.68], [-4.16, -4.77, 32.69], [-3.54, -3.48, 30.57], [-9.69, -1.85, 30.53], [-9.03, -0.47, 28.41], [-4.02, -4.85, 28.48]], "relaxed_positions_A": [[-6.45, -3.79, 7.01], [-6.45, -3.62, 8.66], [-6.46, -1.89, 8.88], [-4.61, -3.92, 9.2], [-6.46, 0.0, 11.04], [-4.61, -2.02, 11.34], [-4.61, -0.29, 11.57], [-4.61, -0.13, 13.23], [-6.45, -2.08, 13.83], [-6.45, -2.25, 15.49], [-6.45, -0.08, 15.72], [-4.61, -1.95, 16.02], [-6.45, -1.95, 17.84], [-4.61, -3.82, 18.15], [-4.61, -1.65, 18.37], [-4.61, -1.82, 20.04], [-6.45, -3.77, 20.64], [-6.44, -3.68, 22.29], [-6.46, -1.87, 22.52], [-4.6, -3.87, 23.03], [-6.42, 0.09, 24.56], [-4.6, -2.01, 25.07], [-4.63, -0.25, 24.99], [-4.65, 0.07, 26.69], [-6.45, 0.11, 7.01], [-6.45, 0.28, 8.66], [-6.46, 2.02, 8.88], [-4.61, -0.02, 9.2], [-10.14, -3.9, 11.04], [-4.61, 1.88, 11.34], [-8.3, -4.19, 11.57], [-8.3, -4.04, 13.23], [-6.45, 1.82, 13.83], [-6.45, 1.65, 15.49], [-10.14, -3.98, 15.72], [-4.61, 1.95, 16.02], [-6.45, 1.95, 17.84], [-4.61, 0.08, 18.15], [-4.61, 2.25, 18.37], [-4.61, 2.08, 20.04], [-6.45, 0.13, 20.64], [-6.49, 0.22, 22.3], [-6.48, 2.07, 22.52], [-4.61, 0.08, 22.86], [-10.17, -3.73, 24.89], [-4.64, 2.02, 25.02], [-8.31, -4.07, 25.05], [-8.41, -4.06, 27.15], [-2.77, -3.79, 7.01], [-2.77, -3.62, 8.66], [-2.77, -1.89, 8.88], [-8.3, -0.02, 9.2], [-2.77, 0.0, 11.04], [-8.3, 1.88, 11.34], [-0.92, -0.29, 11.57], [-0.92, -0.13, 13.23], [-2.77, -2.08, 13.83], [-2.77, -2.25, 15.49], [-2.77, -0.08, 15.72], [-8.3, 1.95, 16.02], [-2.77, -1.95, 17.84], [-8.3, 0.08, 18.15], [-0.92, -1.65, 18.37], [-0.92, -1.82, 20.04], [-2.77, -3.77, 20.64], [-2.78, -3.71, 22.3], [-2.77, -1.9, 22.54], [-8.36, 0.03, 23.07], [-2.79, 0.1, 24.66], [-8.31, 1.96, 25.09], [-0.91, -0.17, 25.06], [-0.78, -0.07, 27.03], [-2.77, 0.11, 7.01], [-2.77, 0.28, 8.66], [-6.46, -5.79, 8.88], [-0.93, -0.02, 9.2], [-6.46, -3.9, 11.04], [-4.61, -5.92, 11.34], [-4.61, -4.19, 11.57], [-4.61, -4.04, 13.23], [-6.45, -5.99, 13.83], [-6.45, -6.15, 15.49], [-6.45, -3.98, 15.72], [-4.61, -5.85, 16.02], [-6.45, -5.85, 17.84], [-0.92, 0.08, 18.15], [-4.61, -5.55, 18.37], [-4.61, -5.72, 20.04], [-2.77, 0.13, 20.64], [-2.77, 0.24, 22.29], [-6.44, -5.74, 22.52], [-0.92, 0.05, 22.97], [-6.47, -3.78, 24.94], [-4.66, -5.87, 25.1], [-4.64, -4.12, 25.11], [-4.93, -4.13, 27.12], [-10.14, -3.79, 7.01], [-10.14, -3.62, 8.66], [-2.77, -5.79, 8.88], [-8.3, -3.92, 9.2], [-2.77, -3.9, 11.04], [-8.3, -2.02, 11.34], [-8.3, -0.29, 11.57], [-8.3, -0.13, 13.23], [-10.14, -2.08, 13.83], [-10.14, -2.25, 15.49], [-2.77, -3.98, 15.72], [-8.3, -1.95, 16.02], [-2.77, -5.85, 17.84], [-8.3, -3.82, 18.15], [-8.3, -1.65, 18.37], [-8.3, -1.82, 20.04], [-10.14, -3.77, 20.64], [-10.15, -3.71, 22.29], [-2.79, -5.77, 22.55], [-8.29, -3.8, 23.01], [-2.76, -3.86, 25.21], [-8.24, -1.88, 25.29], [-8.27, -0.12, 25.2], [-7.54, 0.24, 27.0], [-8.42, -4.06, 39.1], [-3.5, 1.47, 39.09], [-6.58, -5.03, 36.96], [-5.35, 2.44, 36.98], [-8.42, -4.06, 34.85], [-3.51, 1.47, 34.84], [-6.58, -5.02, 32.71], [-5.35, 2.44, 32.7], [-8.42, -4.05, 30.55], [-3.49, 1.52, 30.62], [-6.54, -4.98, 28.41], [-5.29, 2.43, 28.45], [-4.73, -6.01, 39.1], [-7.19, 3.42, 39.09], [-10.26, -3.08, 36.96], [-1.66, 0.49, 36.98], [-4.73, -6.01, 34.85], [-7.19, 3.42, 34.84], [-10.26, -3.09, 32.69], [-1.66, 0.51, 32.71], [-4.73, -6.02, 30.53], [-7.19, 3.4, 30.53], [-10.29, -3.18, 28.41], [-1.74, 0.53, 28.46], [-5.96, 1.15, 39.1], [-4.73, -1.13, 39.09], [-4.12, 0.17, 36.96], [-6.58, -0.16, 36.98], [-5.96, 1.14, 34.85], [-4.74, -1.13, 34.84], [-4.12, 0.17, 32.73], [-6.58, -0.16, 32.7], [-5.97, 1.13, 30.57], [-4.74, -1.17, 30.63], [-4.12, 0.15, 28.56], [-6.51, -0.23, 28.45], [-2.27, -0.81, 39.1], [-8.42, 0.82, 39.09], [-7.81, 2.12, 36.96], [-2.89, -2.11, 36.98], [-2.28, -0.81, 34.85], [-8.42, 0.82, 34.84], [-7.8, 2.12, 32.7], [-2.89, -2.11, 32.71], [-2.28, -0.78, 30.59], [-8.42, 0.84, 30.58], [-7.8, 2.06, 28.33], [-2.9, -2.08, 28.58], [-7.19, -1.46, 39.1], [-5.96, -3.73, 39.09], [-5.35, -2.43, 36.96], [-7.81, -2.76, 36.98], [-7.19, -1.46, 34.85], [-5.96, -3.73, 34.84], [-5.35, -2.46, 32.71], [-7.81, -2.75, 32.7], [-7.19, -1.46, 30.55], [-5.97, -3.74, 30.54], [-5.36, -2.47, 28.4], [-7.87, -2.73, 28.42], [-3.5, -3.41, 39.1], [-9.65, -1.78, 39.09], [-9.04, -0.48, 36.96], [-4.12, -4.71, 36.98], [-3.51, -3.41, 34.85], [-9.65, -1.78, 34.84], [-9.04, -0.49, 32.7], [-4.12, -4.73, 32.69], [-3.5, -3.43, 30.57], [-9.65, -1.8, 30.54], [-8.98, -0.39, 28.43], [-3.97, -4.83, 28.48]], "largest_force_eV_per_A": 0.075}, "notes_on_the_results": {"warnings": ["The Fermi level has reached r²SCAN's own conduction band, whose carriers hold it back, so the barriers are less sure. The edges are read just behind the relaxed atoms."]}, "run_times": ["structure search with the learned potential PET-MAD and D3 (192 atoms): 470 s on 16 vCPUs (AMD EPYC).", "r²SCAN+rVV10 potentials and edges of a bulk crystal in our DFT code (16 atoms): 6 s on 16 vCPUs (AMD EPYC).", "HSE06 band edges of a bulk crystal in our DFT code (16 atoms): 13 s on 16 vCPUs (Intel Xeon).", "r²SCAN+rVV10 relaxation of a slab in our DFT code, 3 runs (72 to 192 atoms): 51 to 1,272 s each on 16 vCPUs (AMD EPYC).", "r²SCAN+rVV10 single point of a slab in our DFT code, 3 runs (72 to 192 atoms): 76 to 489 s each on 16 vCPUs (AMD EPYC)."]}